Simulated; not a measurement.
{"series": "Adsorption of HfCl4 on monoclinic HfO₂(001), beyond DFT", "what_changes": "how the surface is ended", "about": "These values are gathered from the members' own records, and the series may have further members that aren't given here. A pair of members is compared in the methods that have both. The methods disagree on it if two put it in opposite orders, each by more than any stated margin, and it's otherwise too close to tell if one is within that margin. Signs are counted likewise. A percentage is null where the mean size is within the margin. Agreement between methods doesn't show that they're right.", "quantities": [{"quantity": "adsorption energy, in eV", "methods_and_checks": ["Plane-wave PAW DFT, with one adsorbate in a periodic slab's cell. A learned potential proposed the poses, r²SCAN+rVV10 relaxed the best, and the other functionals took its lowest structure, which they relaxed again on metals and left as it was elsewhere, so another form may be lower in them. Each value is for the lowest structure found in which the adsorbate stays whole, counted from the clean slab and the free adsorbate, and is negative for binding. A member that reacted in every start, or in effect in its lowest structure, is missing. Reactions weren't searched for and no barrier was calculated, so a member with no remark on a lower product may be only metastable too. Members can also differ in their cell, as each one's coverage shows, and unlike surfaces in their slab's thickness and in how fully they're ended. The methods beyond DFT are single points on r²SCAN+rVV10's structures. The RPA takes the whole slab and PBEsol's orbitals, and rSE adds renormalised single excitations. A CCSD(T)-corrected value is RPA+rSE's on the slab, or failing that r²SCAN+rVV10's, plus CCSD(T)'s difference from it on a capped cluster."], "members": [{"member": "bare monoclinic HfO₂(001)", "note": "0.9 per nm²; Hf bonded to the surface's O at 1.98 Å, with 1 Hf–Cl bond much stretched, with 2 Hf–O bonds of the slab opened; counted from a metastable form of the clean slab; in r²SCAN+rVV10 its class is unchecked against measurements; its own record has a doubt; in RPA+rSE its class is unchecked against measurements", "RPA+rSE": -4.39, "RPA": -4.22, "r²SCAN+rVV10": -4.39, "rev-vdW-DF2": -3.63, "RPBE-D3": -3.02, "HSE06-D3": -4.66, "ωB97M-V": -4.61}, {"member": "fluorinated monoclinic HfO₂(001), with 7.6 bridging F per nm²", "note": "0.9 per nm²; Hf bonded to the surface's O at 2.06 Å; counted from a metastable form of the clean slab; in r²SCAN+rVV10 its class is unchecked against measurements; in RPA+rSE its class is unchecked against measurements", "RPA+rSE": -2.61, "RPA": -2.36, "r²SCAN+rVV10": -2.53, "rev-vdW-DF2": -2.06, "RPBE-D3": -1.71, "HSE06-D3": -2.67, "ωB97M-V": -2.69}, {"member": "aminated monoclinic HfO₂(001), with 3.8 bridging NH₂ and 3.8 bridging OH per nm²", "note": "0.9 per nm²; Hf bonded to the surface's O at 2.05 Å, hydrogen-bonded; counted from a metastable form of the clean slab; in r²SCAN+rVV10 its class is unchecked against measurements; in RPA+rSE its class is unchecked against measurements", "RPA+rSE": -2.46, "RPA": -2.16, "r²SCAN+rVV10": -2.4, "rev-vdW-DF2": -1.94, "RPBE-D3": -1.81, "HSE06-D3": -2.65, "ωB97M-V": -2.6}, {"member": "hydroxylated monoclinic HfO₂(001), with 7.6 bridging OH per nm²", "note": "0.9 per nm²; Hf bonded to the surface's O at 2.05 Å, hydrogen-bonded, with 1 Hf–Cl bond much stretched; in r²SCAN+rVV10 its class is unchecked against measurements; its own record has a doubt; in RPA+rSE its class is unchecked against measurements", "RPA+rSE": -2.95, "RPA": -2.65, "r²SCAN+rVV10": -2.85, "rev-vdW-DF2": -2.35, "RPBE-D3": -1.93, "HSE06-D3": -3.06, "ωB97M-V": -3.08}], "agreement": {"margin": 0.05, "all methods": {"on_each_member's_sign": {"agree": 4, "disagree": 0}, "on_each_pair's_order": {"agree": 5, "disagree": 1}}, "RPA against RPA+rSE": {"on_each_member's_sign": {"agree": 4, "disagree": 0}, "on_each_pair's_order": {"agree": 6, "disagree": 0}, "mean_difference": 0.255, "mean_absolute_difference_as_percent_of_the_mean_size": 8.2, "mean_absolute_difference_in_changes_between_members_as_percent_of_their_mean_size": 7.2}, "r²SCAN+rVV10 against RPA+rSE": {"on_each_member's_sign": {"agree": 4, "disagree": 0}, "on_each_pair's_order": {"agree": 6, "disagree": 0}, "mean_difference": 0.06, "mean_absolute_difference_as_percent_of_the_mean_size": 1.9, "mean_absolute_difference_in_changes_between_members_as_percent_of_their_mean_size": 5.2}, "rev-vdW-DF2 against RPA+rSE": {"on_each_member's_sign": {"agree": 4, "disagree": 0}, "on_each_pair's_order": {"agree": 6, "disagree": 0}, "mean_difference": 0.607, "mean_absolute_difference_as_percent_of_the_mean_size": 19.6, "mean_absolute_difference_in_changes_between_members_as_percent_of_their_mean_size": 12.6}, "RPBE-D3 against RPA+rSE": {"on_each_member's_sign": {"agree": 4, "disagree": 0}, "on_each_pair's_order": {"agree": 5, "disagree": 1}, "mean_difference": 0.985, "mean_absolute_difference_as_percent_of_the_mean_size": 31.7, "mean_absolute_difference_in_changes_between_members_as_percent_of_their_mean_size": 37.2}, "HSE06-D3 against RPA+rSE": {"on_each_member's_sign": {"agree": 4, "disagree": 0}, "on_each_pair's_order": {"agree": 5, "disagree": 0, "too_close_to_tell": 1}, "mean_difference": -0.158, "mean_absolute_difference_as_percent_of_the_mean_size": 5.1, "mean_absolute_difference_in_changes_between_members_as_percent_of_their_mean_size": 11.6}, "ωB97M-V against RPA+rSE": {"on_each_member's_sign": {"agree": 4, "disagree": 0}, "on_each_pair's_order": {"agree": 6, "disagree": 0}, "mean_difference": -0.143, "mean_absolute_difference_as_percent_of_the_mean_size": 4.6, "mean_absolute_difference_in_changes_between_members_as_percent_of_their_mean_size": 7.0}}}]}